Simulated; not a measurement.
{"property": "how strain changes a point defect's energies", "host": "α-Al2O3", "formula": "Al2O3", "defect": "Hf on a site of Al", "symbol": "Hf_Al", "method": "Plane-wave PAW DFT, in a supercell of 190 sites with one k-point away from Γ, Gaussian smearing of 0.01 eV and no symmetry, at 0 K and without vibrations, dispersion or spin–orbit coupling. Each charge starts from its own lowest site, structure and spin, which a search of many sites, rebonded shapes and random moves had found in r²SCAN and HSE06, without strain and with an older build. HSE06 relaxed the atoms to 0.005 eV/Å without strain, and to 0.01 at each strain of the series. DD-r²SCAN and r²SCAN each moved the atoms again, without strain. Each method has its own lattice and elastic constants, and its cutoff's middle is 510 eV in HSE06, 570 eV in DD-r²SCAN and 570 eV in r²SCAN. DD-r²SCAN is a dielectric-dependent global hybrid on r²SCAN, whose 32.2% of exact exchange is the inverse of r²SCAN's optical permittivity. G₀W₀ gives only the slope of the host's gap, on r²SCAN's orbitals and lattice and among 4×4×4 k-points. Each relaxed cell was searched for lower electronic states, with an open shell's net spin held. A strained one starts from the unstrained structure and magnetic order, so another form may come lower under strain. Dipoles come from the stress less the perfect supercell's, averaged over the defect's own symmetry. Charged formation energies have Kumagai and Oba's correction, with r²SCAN's static permittivity and its slope in the strain. Their dipoles take the band edge's own slope, in place of the program's estimated offset.", "known_error": "Against measurements, and as a share of their mean size, HSE06 missed the volumes of 12 dopants in Si, Ge, GaAs and diamond by 20% on average, the pressure shifts of 16 levels in Si, Ge, GaAs and InP by 19%, and the traceless dipoles of 6 defects in Si and diamond by 26%, with every clear sign right. Most of those levels' shifts are largely the band's own. No other host was checked, and so no oxide or nitride.", "definitions": "Strain and stress are positive in tension. The conventional cell's a lies along x and its b in the plane of x and y, and tensors are listed as xx, yy, zz, yz, xz and xy. The elastic dipole is minus the formation energy's slope in the strain, with the atoms' chemical potentials fixed. The relaxation volume is that energy's slope in the pressure, where 1 Å³ is 6.24 meV/GPa. It's the crystal's change of volume at a fixed number of sites. An atom's listed neighbours are only its nearest, and may leave out bonds that are over about a tenth longer. A charged defect's values depend on where its electrons go, and have the Fermi level tied to the valence band's top unless they name the conduction band. Where a strain splits either edge, dipoles and slopes take its mean, while the series takes the highest valence state and the lowest conduction one. Under biaxial strain the crystal is a film on the named plane with a free face, and under uniaxial stress a bar along the named direction with free sides, both by linear elasticity. The values hold only for the printed form and its copies under the host's symmetry. Any form on an unlike site or along an unlike bond wasn't strained, though it can lie close in energy and have slopes of the other sign.", "notes": ["By the search it can also take the charge -2, at which it wasn't strained.", "All the methods share a supercell and k-point that needn't have the host's symmetry. Where an unpaired electron has nearly equal orbitals to choose from, that can pick one or turn the dipole."], "host_crystal": {"space_group": "R-3c", "a_b_c_Å": {"HSE06": [4.753, 4.753, 12.98], "DD-r²SCAN": [4.719, 4.719, 12.89], "r²SCAN": [4.759, 4.759, 12.996]}, "volume_per_atom_Å3": {"HSE06": 8.46, "DD-r²SCAN": 8.29, "r²SCAN": 8.5}, "bulk_modulus_GPa": {"HSE06": 258, "DD-r²SCAN": 277, "r²SCAN": 255}, "elastic_constants_in_HSE06_GPa": {"C11": 500, "C12": 166, "C13": 121, "C14": 21, "C24": -21, "C33": 503, "C44": 150, "C56": 21, "C66": 167}, "band_gap_eV": {"HSE06": 8.17, "DD-r²SCAN": 10.51, "r²SCAN": 7.15}, "gap_under_pressure_meV_per_GPa": {"HSE06": 51.3, "DD-r²SCAN": 50.2, "r²SCAN": 49.6, "G₀W₀": 56.8}, "dipole_to_add_per_unit_charge_for_the_conduction_band_in_HSE06_eV": [17.6, 17.6, 5.3, 0.0, 0.0, 0.0]}, "states": [{"charge": 1, "net_spin_μB": 0, "structure_in_HSE06": {"point_group_within_0.1_Å": "3", "in_words": "One Hf has 6 O at 1.97 to 2.11 Å and 1 Al at 2.83 Å, and lies on a site of Al, which in the perfect crystal has 6 neighbours at a mean 1.91 Å.", "nearest_atoms_Å": ["Hf 0.00 0.00 0.00", "O -0.82 1.62 0.76", "O -1.00 -1.52 0.76", "O 1.82 -0.10 0.76", "O 0.79 -1.28 -1.49", "O -1.50 -0.04 -1.49", "O 0.72 1.32 -1.49", "Al 0.00 0.00 -2.83"]}, "Bader_charges_and_volumes_in_HSE06": "Hf +2.73 e and 9.2 Å³; the perfect host's Al +2.59 e and 3.1 Å³; the perfect host's O -1.72 e and 12.0 Å³", "elastic_dipole_eV": {"HSE06": [14.9, 14.9, 19.4, 0.0, 0.0, 0.0], "DD-r²SCAN": [16.2, 16.2, 20.3, 0.0, 0.0, 0.0], "r²SCAN": [14.7, 14.7, 19.3, 0.0, 0.0, 0.0]}, "relaxation_volume_Å3": {"HSE06": 10.3, "DD-r²SCAN": 10.2, "r²SCAN": 10.3}, "relaxation_volume_with_the_Fermi_level_at_the_conduction_band_Å3": {"HSE06": 18.5, "DD-r²SCAN": 18.2, "r²SCAN": 18.2}, "slopes_of_the_formation_energy": {"meV_per_%_of_biaxial_strain": {"(0 0 1)": {"HSE06": -205, "DD-r²SCAN": -225, "r²SCAN": -204}}, "meV_per_%_of_strain_under_uniaxial_stress": {"[1 0 0]": {"HSE06": -72, "DD-r²SCAN": -80, "r²SCAN": -72}}}}, {"charge": 0, "net_spin_μB": 1, "structure_in_HSE06": {"point_group_within_0.04_Å": "3", "in_words": "One Hf has 3 O at 2.02 Å, 3 O at 2.18 Å and 4 Al at 2.79 to 2.90 Å, and lies 0.16 Å from a site of Al, which in the perfect crystal has 6 neighbours at a mean 1.91 Å. The largest moments, in μB, are 0.62 on Hf.", "nearest_atoms_Å": ["Hf 0.00 0.00 0.00", "O -0.85 1.70 0.70", "O 1.90 -0.12 0.70", "O -1.05 -1.58 0.70", "O 0.81 -1.32 -1.53", "O -1.55 -0.04 -1.53", "O 0.74 1.36 -1.53", "Al 0.00 0.00 -2.79", "Al -0.01 2.83 -0.66", "Al 2.46 -1.41 -0.66", "Al -2.44 -1.42 -0.66"]}, "Bader_charges_and_volumes_in_HSE06": "Hf +2.19 e and 11.2 Å³", "elastic_dipole_eV": {"HSE06": [21.6, 21.6, 11.7, 0.0, 0.0, 0.0], "DD-r²SCAN": [23.0, 23.0, 12.9, 0.0, 0.0, 0.0], "r²SCAN": [21.6, 21.6, 11.0, 0.0, 0.0, 0.0]}, "relaxation_volume_Å3": {"HSE06": 11.3, "DD-r²SCAN": 11.3, "r²SCAN": 11.2}, "slopes_of_the_formation_energy": {"meV_per_%_of_biaxial_strain": {"(0 0 1)": {"HSE06": -376, "DD-r²SCAN": -399, "r²SCAN": -379}}, "meV_per_%_of_strain_under_uniaxial_stress": {"[1 0 0]": {"HSE06": -132, "DD-r²SCAN": -141, "r²SCAN": -134}}}}, {"charge": -1, "net_spin_μB": 0, "structure_in_HSE06": {"point_group_within_0.1_Å": "3", "in_words": "One Hf has 3 O at 2.02 Å, 3 O at 2.22 Å, 1 Al at 2.66 Å and 4 Al at 2.86 to 2.92 Å, and lies 0.25 Å from a site of Al, which in the perfect crystal has 6 neighbours at a mean 1.91 Å. One Al lies between the sites, with 3 O at 1.81 Å. A site of Al, which in the perfect crystal has 6 neighbours at a mean 1.91 Å, is empty, with 6 O at 1.98 to 2.06 Å from its middle.", "nearest_atoms_Å": ["Al 0.00 0.00 0.57", "Hf 0.00 0.00 -2.09", "O 0.82 -1.61 0.70", "O 0.98 1.51 0.70", "O -1.80 0.10 0.70", "O -0.88 1.74 -1.53", "O 1.94 -0.10 -1.53", "O -1.06 -1.63 -1.53", "O -0.77 -1.32 2.90", "O -0.76 1.32 2.90", "O 1.52 0.00 2.90", "O 0.79 -1.31 -3.69", "O -1.53 -0.03 -3.69", "O 0.74 1.34 -3.69", "Al 0.00 0.00 -4.95", "Al -0.01 2.82 -2.86", "Al 2.45 -1.40 -2.86", "Al -2.44 -1.42 -2.86"]}, "Bader_charges_and_volumes_in_HSE06": "Hf +1.61 e and 12.6 Å³; Al +2.35 e and 4.2 Å³", "elastic_dipole_eV": {"HSE06": [34.3, 34.3, 14.9, 0.0, 0.0, 0.0], "DD-r²SCAN": [36.3, 36.3, 15.3, 0.0, 0.0, 0.0], "r²SCAN": [34.0, 34.0, 14.1, 0.0, 0.0, 0.0]}, "relaxation_volume_Å3": {"HSE06": 17.0, "DD-r²SCAN": 16.7, "r²SCAN": 16.9}, "relaxation_volume_with_the_Fermi_level_at_the_conduction_band_Å3": {"HSE06": 8.8, "DD-r²SCAN": 8.6, "r²SCAN": 8.9}, "slopes_of_the_formation_energy": {"meV_per_%_of_biaxial_strain": {"(0 0 1)": {"HSE06": -613, "DD-r²SCAN": -652, "r²SCAN": -613}}, "meV_per_%_of_strain_under_uniaxial_stress": {"[1 0 0]": {"HSE06": -215, "DD-r²SCAN": -230, "r²SCAN": -216}}}}], "levels": [{"transition": "(+1/0)", "above_the_valence_band_eV": {"HSE06": 6.79, "DD-r²SCAN": 7.86, "r²SCAN": 5.94}, "growth_of_its_distance_from_the_valence_band_meV_per_GPa": {"HSE06": 6, "DD-r²SCAN": 7, "r²SCAN": 6}, "growth_of_its_distance_from_the_conduction_band_meV_per_GPa": {"HSE06": 45, "DD-r²SCAN": 44, "r²SCAN": 44}}, {"transition": "(0/-1)", "above_the_valence_band_eV": {"HSE06": 7.45, "DD-r²SCAN": 8.95, "r²SCAN": 6.7}, "growth_of_its_distance_from_the_valence_band_meV_per_GPa": {"HSE06": 36, "DD-r²SCAN": 34, "r²SCAN": 36}, "growth_of_its_distance_from_the_conduction_band_meV_per_GPa": {"HSE06": 15, "DD-r²SCAN": 16, "r²SCAN": 14}}], "agreement_of_the_methods": "Each of the defect's volumes and slopes has 3 methods. Of the 15 that aren't close to zero, they agree on every sign, and their range is a median 6% of the largest size. They agree on the order of the charges' volumes.", "series_in_HSE06": {"hydrostatic_pressure": {"volume_change_%": [-1.5, 0.0, 1.5], "pressure_GPa": [3.99, 0.0, -3.74], "band_gap_eV": [8.369, 8.17, 7.973], "charge_+1": {"change_in_formation_energy_meV": [251, 0, -243], "the_same_at_the_conduction_band_meV": [450, 0, -440], "mean_distance_from_Hf_to_its_6_nearest_O_Å": [2.037, 2.043, 2.049]}, "charge_0": {"change_in_formation_energy_meV": [276, 0, -267], "mean_distance_from_Hf_to_its_6_nearest_O_Å": [2.092, 2.1, 2.108]}, "charge_-1": {"change_in_formation_energy_meV": [411, 0, -408], "mean_distance_from_Hf_to_its_6_nearest_O_Å": [2.114, 2.121, 2.129]}, "(+1/0)_above_the_valence_band_eV": [6.81, 6.786, 6.762], "(0/-1)_above_the_valence_band_eV": [7.589, 7.454, 7.313]}, "biaxial_strain_on_(0 0 1)": {"strain_%": [-2.0, -1.0, 0.0, 1.0, 2.0], "stress_GPa": [-13.01, -6.29, 0.0, 5.88, 11.37], "volume_change_per_unit_strain": 1.52, "band_gap_eV": [8.594, 8.408, 8.17, 7.843, 7.519], "rise_of_the_valence_top_beyond_its_mean_slope_meV": [222, 88, 0, -2, -6], "charge_+1": {"change_in_formation_energy_meV": [652, 297, 0, -201, -394], "the_same_at_the_conduction_band_meV": [1076, 535, 0, -528, -1045], "mean_distance_from_Hf_to_its_6_nearest_O_Å": [2.026, 2.034, 2.043, 2.051, 2.06]}, "charge_0": {"change_in_formation_energy_meV": [763, 379, 0, -373, -741], "mean_distance_from_Hf_to_its_6_nearest_O_Å": [2.081, 2.091, 2.1, 2.109, 2.118]}, "charge_-1": {"change_in_formation_energy_meV": [1018, 528, 0, -606, -1200], "mean_distance_from_Hf_to_its_6_nearest_O_Å": [2.105, 2.113, 2.121, 2.129, 2.137]}, "(+1/0)_above_the_valence_band_eV": [6.897, 6.868, 6.786, 6.613, 6.438], "(0/-1)_above_the_valence_band_eV": [7.709, 7.603, 7.454, 7.221, 6.994]}, "uniaxial_stress_along_[1 0 0]": {"strain_%": [-1.0, 0.0, 1.0], "stress_GPa": [-4.3, 0.0, 4.23], "volume_change_per_unit_strain": 0.53, "band_gap_eV": [8.242, 8.17, 8.053], "rise_of_the_valence_top_beyond_its_mean_slope_meV": [40, 0, 0], "charge_+1": {"change_in_formation_energy_meV": [111, 0, -72], "the_same_at_the_conduction_band_meV": [183, 0, -189], "mean_distance_from_Hf_to_its_6_nearest_O_Å": [2.04, 2.043, 2.046]}, "charge_0": {"change_in_formation_energy_meV": [110, 0, -135], "mean_distance_from_Hf_to_its_6_nearest_O_Å": [2.097, 2.1, 2.103]}, "charge_-1": {"change_in_formation_energy_meV": [173, 0, -216], "mean_distance_from_Hf_to_its_6_nearest_O_Å": [2.118, 2.121, 2.124]}, "(+1/0)_above_the_valence_band_eV": [6.785, 6.786, 6.723], "(0/-1)_above_the_valence_band_eV": [7.516, 7.454, 7.372]}}, "run_times": ["HSE06 relaxation and search for lower states of the perfect supercell, in the DFT code (190 atoms): 35 s on one H200.", "HSE06 relaxation and search for lower states, in the DFT code, 3 runs (190 atoms): 26 to 49 s each on one H100.", "HSE06 relaxations and searches for lower states under strain of the perfect supercell, in the DFT code (190 atoms): 43 s on one H100.", "HSE06 relaxations and searches for lower states under strain of the perfect supercell, in the DFT code, 2 runs (190 atoms): 41 to 74 s each on one H200.", "HSE06 relaxations and searches for lower states under strain, in the DFT code, 3 runs (190 atoms): 153 to 319 s each on one H100.", "DD-r²SCAN relaxation and search for lower states of the perfect supercell, in the DFT code (190 atoms): 36 s on one H200.", "DD-r²SCAN relaxation and search for lower states, in the DFT code, 3 runs (190 atoms): 46 to 66 s each on one H100.", "r²SCAN relaxation and search for lower states of the perfect supercell, in the DFT code (190 atoms): 118 s on 8 vCPUs (AMD EPYC).", "r²SCAN relaxation and search for lower states, in the DFT code, 3 runs (190 atoms): 167 to 227 s each on 8 vCPUs (Intel Xeon)."]}